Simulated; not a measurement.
{"formula": "KNb3O8", "space_group": "Pmmn", "property": "effective masses", "method": {"name": "r²SCAN without spin–orbit coupling or phonons, as the bare bands' conductivity masses, averaged over each edge's carriers at 300 K", "program": "The DFT code and BoltzTraP2 26.3.1", "known_error": "We have no test on bands as narrow as its holes', whose masses depend strongly on the functional, and whose real carriers often hop as small polarons, while in our tests the electrons' masses of 12 semiconductors were 8% off HSE06's."}, "notes": ["A carrier's mass is the harmonic mean over directions.", "The distance to the next band is the least at one k-point, among the states within 0.1 eV of the edge.", "Values are capped at 50 mₑ. A heavier mass is only rough, and the interpolation's noise can make it far too light.", "Coordinates of k are in the reciprocal axes of the conventional cell.", "The remaining notes are on the crystal's structure and ground state.", "In a wide-gap oxide of Ti, V, Nb, Ta, Mo or W, the gap in r²SCAN is typically 0 to 15% below the measured edge of absorption, by our tests."], "values": {"electron_mass_mₑ": 1.1, "electron_masses_by_direction_mₑ": {"along a": 0.6, "along b": 0.89, "along c": "over 50"}, "electron_density_of_states_mass_mₑ": 2.6, "effective_density_of_conduction_states_at_300_K_per_cm3": 1e+20, "conduction_bottom_at": "zone-boundary point k = (0, 0, 0.5)", "distance_to_the_next_conduction_band_eV": 0.01, "hole_mass_mₑ": 6.8, "hole_masses_by_direction_mₑ": {"along a": 3.1, "along b": 8.6, "along c": "over 50"}, "hole_density_of_states_mass_mₑ": 9.0, "effective_density_of_valence_states_at_300_K_per_cm3": 6.8e+20, "valence_top_at": "zone-boundary point k = (0.5, 0.5, 0.5)", "distance_to_the_next_valence_band_eV": 0.0}, "structure": {"origin_choice": 2, "cell": {"a": 3.801, "b": 9.018, "c": 10.912}, "sites": [["K", "2a", 0.25, 0.25, 0.0589], ["Nb", "2b", 0.25, 0.75, 0.4859], ["Nb", "4e", 0.25, 0.0602, 0.7302], ["O", "2a", 0.25, 0.25, 0.5665], ["O", "2a", 0.25, 0.25, 0.8155], ["O", "4e", 0.25, 0.5599, 0.8559], ["O", "4e", 0.25, 0.5925, 0.3208], ["O", "4e", 0.25, 0.5949, 0.5914]], "relaxed_in": "r²SCAN", "starting_structure": "a guess, made by putting other elements into another crystal's structure, and relaxing or resizing it with learned potentials"}, "ground_state": {"method": "r²SCAN", "program": "dft", "energy_above_hull_meV_per_atom": 4, "magnetic_order": "none"}, "notes_on_the_results": {"notes": ["Electrons, whose edge lies at the zone-boundary point k = (0, 0, 0.5): 0.60 mₑ along a, 0.89 along b and 730 along c, with a harmonic mean of 1.07. Their density-of-states mass, with all bands and valleys, is 2.56 mₑ. At the edge's own wavevector, the next band lies 0.02 eV higher. Among the states within 0.1 eV of the edge, that vertical distance falls to about 0.01 eV.", "Holes, whose edge lies at the zone-boundary point k = (0.5, 0.5, 0.5): 3.13 mₑ along a, 8.63 along b and 110 along c, with a harmonic mean of 6.75. Their density-of-states mass, with all bands and valleys, is 9.03 mₑ. Two bands meet at the edge, to within 5 meV."]}, "run_times": {"this_property": ["r²SCAN single point with band energies, 5 runs (24 atoms, 36 k-points): from 10 s (bands at 36 k-points) to 29 s (bands at 320 k-points) on 16 vCPUs (Intel Xeon), summing to 1.8 min.", "BoltzTraP2, band interpolation and Boltzmann transport (24 atoms, 8 bands, 366 irreducible k-points): 3 s on 4 vCPUs (AMD EPYC).", "Together these used 29 vCPU-minutes."]}}